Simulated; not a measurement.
{"formula": "YBiSiO5", "space_group": "Pbca", "property": "band gap", "method": {"name": "HSE06, without phonons or spin–orbit coupling, but for the values that name the coupling", "program": "dft", "known_error": "In our tests on 56 compounds of Tl, Pb or Bi, HSE06 without spin–orbit coupling missed the measured gap by 0.5 eV on average, and was usually too wide."}, "notes": ["HSE06's band edges were sought on its k-mesh, at points where the ground state's bands lie at or near their edges, and where its own levels pointed to a narrower gap. So a place that symmetry doesn't fix is usually taken from those bands, and is only rough.", "The change that spin–orbit coupling makes to the gap is from HSE06 made self-consistent with it.", "HSE06's band edges weren't searched for again with the coupling, so its gap with that may really be narrower.", "In our tests on 16 gaps under 4 eV, HSE06 with the coupling was 0.2 eV narrower than measured on average, and it can be 1 eV narrower in an ionic crystal.", "Coordinates of k are in the reciprocal axes of the conventional cell."], "caution": "The crystal's structure or ground state is in some doubt; see the notes after the results.", "values": {"band_gap_eV": 5.26, "gap_type": "direct", "valence_top_at": "near k = (0.44, 0, 0)", "conduction_bottom_at": "near k = (0.44, 0, 0)", "least_direct_gap_eV": 5.26, "band_gap_with_spin_orbit_eV": 4.85, "gap_type_with_spin_orbit": "indirect", "least_direct_gap_with_spin_orbit_eV": 4.91}, "structure": {"cell": {"a": 5.253, "b": 14.892, "c": 10.925}, "sites": [["Y", "8c", 0.0097, 0.0505, 0.1411], ["Bi", "8c", 0.0426, 0.7399, 0.1455], ["Si", "8c", 0.009, 0.0986, 0.5942], ["O", "8c", 0.0538, 0.1949, 0.6667], ["O", "8c", 0.1226, 0.5246, 0.817], ["O", "8c", 0.1806, 0.6229, 0.0208], ["O", "8c", 0.2092, 0.5685, 0.5436], ["O", "8c", 0.247, 0.1513, 0.2631]], "relaxed_in": "r²SCAN", "starting_structure": "a guess, made by putting other elements into another crystal's structure, and relaxing or resizing it with learned potentials"}, "ground_state": {"method": "r²SCAN", "program": "dft", "energy_above_hull_meV_per_atom": 0, "band_gap_eV": 4.45, "band_gap_with_spin_orbit_eV": 4.04, "magnetic_order": "none"}, "notes_on_the_results": {"notes": ["The valence bands are as high at a point near k = (0.33, 0, 0), to within 0.01 eV.", "The remaining notes are on the crystal's structure and ground state.", "The ground state's band edges weren't searched for again with spin–orbit coupling, so its gap with that may be too wide."]}, "run_times": {"this_property": ["HSE06 single point with band energies, 2 runs (64 atoms, 6 k-points): 18 s (bands at 1 k-point) and 29 s (bands at 7 k-points) on 32 vCPUs (AMD EPYC).", "HSE06+SOC single point with band energies (64 atoms, 6 k-points, bands at 1 k-point): 2.3 min on 32 vCPUs (AMD EPYC).", "Together these used 98 vCPU-minutes."]}}